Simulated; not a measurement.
{"material": "P2₁2₁2 Pd₇Se₄(110) on R-3m SrCN₂(01-12)", "family": "metals on semiconductors and insulators", "design": {"substrate": "SrCN2", "film": "Pd7Se4", "fit": 1}, "method": "One abrupt interface between two stoichiometric slabs in vacuum, at 0 K, with the film strained to the substrate. Indices are on the axes of each space group's standard setting. Each crystal was relaxed beforehand in r²SCAN+rVV10 in VASP. The learned potential PET-MAD ranked its faces and endings, and with D3 chose the arrangement, and but for magnetic metals and some other magnets set the film's thinning and inner displacements and each slab's far face, which DFT holds as they are. r²SCAN+rVV10 in our DFT code (PAW, 480 eV, dipole correction) relaxed up to 6 Å on each side of the interface, and the same atoms of each slab alone, for up to three pairs of endings. The values are those of the pair with the highest work of separation less the cost of its two cuts, which is the potential's less what the bare slabs gain in DFT. That pair's bare film is then compared, by its shape, with a table, made once beforehand, of the substrates that this library's calculations relaxed for the same cut of its face. Here the most like of them lies clearly above the lowest in a cell that tiles this one, of those with no more paired anions. So the film is also started from that lowest slab, strained to fit, and relaxed and run in the same way as the search's. It ends 0.15 J/m² lower, so the work of separation, the film's bare levels and the dipole are that film's. Band edges are those of the unstrained bulk crystals in HSE06, plus any spin–orbit shift, lined up by the atoms' potentials in each slab's middle, and followed to the interface along any field there. The spin–orbit shifts of SrCN₂ are from r²SCAN in VASP.", "check_against_measurements": {"summary": "The barriers were compared with published measurements on 249 pairs, whatever face was measured and with a pair's two barriers related by its measured gap, and were 0.45 eV off for electrons and 0.53 for holes (root mean square), with the largest misses on wide gaps. Their differences between two substrates under one metal beat predicting none, though for electrons only narrowly without the gaps of over 5 eV, but those between two metals on one substrate didn't: they were 0.44 eV off against 0.38, though 70% of those measured at 0.2 eV or more had the right sign. The works were compared with those of 62 pairs, mostly from liquid drops on ceramics or glass and then raised by 28% (the median by which the solid metals' calculated surface energies exceed their liquids' measured surface tensions), and were 0.76 J/m² too high on average, most of all on nitrides, SiC and diamond, and their differences were worse than predicting none (1.04 against 0.54 J/m²). The dipole is unchecked. Where two metals' barriers were calculated to differ by 0.65 eV or more, the measured difference was typically a third of that, so a ranking of metals is the calculation's, and may not hold in real contacts. The 25 electron barriers that were calculated at 0.6 eV or less, with 1.5 eV or more for holes, were 0.5 eV too low on average. About a fifth of the library was added after this comparison: most of its magnets, ordered alloys and semimetals, every crystal of over 24 atoms, and those with Pr, Nd or a noble gas. Eleven electron barriers with those metals, seven of them Cr's, were then 0.77 eV off, or 0.43 without Cr on BN, which was 2.2 eV too low. Three more were stopped unfinished.", "properties": {"electron barrier": {"bar": "missed, with an error in a change of substrate of 0.63 eV, against a bar of 0.40 and 1.31 for predicting no change", "least_change_taken_as_resolved": "0.65 eV"}, "hole barrier": {"bar": "missed, with an error in a change of substrate of 0.80 eV, against a bar of 0.40 and 1.71 for predicting no change", "least_change_taken_as_resolved": "0.8 eV"}}, "failed": {"a barrier's change between two metals on one substrate": "an error of 0.44 eV, against a bar of 0.40 and 0.38 for predicting no change", "work of separation": "an error in a change of 1.04 J/m², against a bar of 0.45 and 0.54 for predicting no change"}}, "known_limit": "Against measurements of liquid metals on crystals with a gap, this method's works of separation did worse than predicting no change. They are those of ideal, clean faces, and can be many times the measured ones, above all on diamond, SiC and nitrides. Our DFT code often warns that a k-mesh, which is shifted off Γ, lacks the crystal's symmetry. For 107 bulk crystals with that warning, the HSE06 gaps were within 0.1 eV of VASP's. Its effect on the slabs is untested.", "warnings": ["Nothing tests how far the two crystals would react in time, or whether this interface could be grown. Other faces, endings or oxygen contents can give very different values."], "caution": "Some of these results are doubtful; see the notes after them.", "substrate": {"formula": "SrCN2", "space_group": "R-3m", "lattice_lengths_A": [3.952, 3.952, 15.122], "face": "(01-12)", "cells_in_the_ending": 1, "outer_planes_before_relaxing": "N, SrC at 0.5 Å, N at 1.0 Å", "on_the_relaxed_bare_face": "each element's outermost atom lies at a depth of 0.0 Å for N, 0.4 Å for C and 0.4 Å for Sr", "hse06_gap_eV": 4.41, "r2scan_rvv10_gap_without_spin_orbit_coupling_eV": 3.46, "spin_orbit_coupling_included": true, "bare_ionisation_energy_eV": 5.08, "bare_electron_affinity_eV": 0.68}, "film": {"formula": "Pd7Se4", "space_group": "P2_12_12", "lattice_lengths_A": [6.988, 10.298, 5.315], "face": "(110)", "cells_in_the_ending": 1, "outer_planes_before_relaxing": "Pd₂, Pd at 0.6 Å, Pd₂Se₃ at 1.3 Å, Se at 1.7 Å", "on_the_relaxed_bare_face": "each element's outermost atom lies at a depth of 0.0 Å for Se and 0.9 Å for Pd", "note": "The lattice lengths are the unstrained crystal's, and the bare levels the strained film's.", "bare_work_function_eV": 5.06}, "fit": "1 cell of Pd₇Se₄(110) on 3 of SrCN₂(01-12), with [001] along [01-1-1], in 65.6 Å² and 116 atoms; the film is strained by +4.1% and −4.7% in the plane and −0.3% along its normal", "values": {"electron_barrier_eV": 2.58, "hole_barrier_eV": 1.82, "work_of_separation_J_per_m2": 0.72, "shortest_distance_across_A": 2.17, "interface_dipole_eV": 1.8}, "standard_errors": {}, "definitions": {"electron_barrier_eV": "The substrate's conduction edge less the Fermi level.", "hole_barrier_eV": "The Fermi level less the substrate's valence edge.", "work_of_separation_J_per_m2": "The energy to part the interface into two relaxed slabs, with the film still strained.", "shortest_distance_across_A": "The shortest distance between an atom of the substrate and one of the film.", "interface_dipole_eV": "How far joining raises the film's levels against the substrate's, from where a common vacuum level puts them."}, "search": ["the learned potential PET-MAD, with D3's dispersion, relaxed 48 placings of 3 pairs of endings, and has a work of separation of 0.97 J/m² for this one, against its own bare slabs", "SrCN₂ ends, before relaxing and in one cell of its face, in N, SrC at 0.5 Å, N at 1.0 Å", "Pd₇Se₄ ends, before relaxing and in one cell of its face, in Pd₂, Pd at 0.6 Å, Pd₂Se₃ at 1.3 Å, Se at 1.7 Å", "Pd₇Se₄ is chiral, and the search may have laid it in either hand"], "other_endings": ["with Pd₇Se₄ ending in Pd, Pd at 0.4 Å, PdSe at 0.9 Å, Pd₂Se₂ at 1.5 Å (the cut goes through a plane of Pd₂, and leaves it partly filled, with Pd), the search's own cells rank 0.03 J/m² behind in the same DFT, and that pair was taken no further", "with Pd₇Se₄ ending in Pd, Pd at 0.5 Å, Pd₂Se₃ at 1.3 Å, Se at 1.6 Å (the cut goes through a plane of Pd₂, and leaves it partly filled, with Pd), the search's own cells rank 0.04 J/m² behind in the same DFT, and that pair was taken no further"], "bonding": "shortest distance across 2.17 Å (Pd–N, the film's atom first); contacts within 1.17 times their covalent radii and 0.7 Å of both atoms' shortest: Pd–N 4.6 per nm² at 2.17–2.23 Å, Se–Sr 6.1 per nm² at 3.36–3.61 Å, Pd–Sr 3.0 per nm² at 3.36–3.48 Å", "structure": {"cell_A": [[0.0, 5.533, 0.0], [-11.857, 0.0, 0.0], [0.0, 0.0, 43.2]], "symbols": "N Sr C N N Sr C N N Sr C N N Sr C N N Sr C N N Sr C N N Sr C N N Sr C N N Sr C N N Sr C N N Sr C N N Sr C N N Sr C N N Sr C N N Sr C N N Sr C N N Sr C N N Sr C N Pd Pd Se Pd Se Se Pd Se Pd Pd Pd Pd Pd Se Pd Pd Se Se Se Pd Pd Pd Pd Pd Se Pd Se Se Pd Se Pd Pd Pd Pd Pd Se Pd Pd Se Se Se Pd Pd Pd", "substrate_atoms": 72, "positions_from_the_learned_potential_A": [[-3.95, 2.3, 7.39], [-5.93, 3.84, 7.79], [-7.9, 1.14, 7.75], [-7.9, 5.49, 8.13], [-5.93, 3.76, 10.35], [-7.9, 5.4, 10.79], [-5.93, 2.62, 10.83], [-5.93, 1.5, 11.31], [-3.95, 5.19, 13.42], [-5.93, 1.3, 13.93], [-7.9, 4.07, 13.93], [-7.9, 2.94, 14.44], [-5.93, 1.07, 16.54], [-7.9, 2.71, 17.05], [-5.93, 5.48, 17.05], [-5.93, 4.35, 17.56], [-3.95, 2.6, 19.69], [-5.94, 4.23, 20.16], [-7.93, 1.38, 20.27], [-7.98, 0.28, 20.82], [-5.89, 4.05, 22.78], [-7.94, 5.52, 23.42], [-5.96, 2.89, 23.16], [-6.01, 1.71, 23.51], [-11.85, 2.3, 7.39], [-1.97, 3.84, 7.79], [-3.95, 1.14, 7.75], [-3.95, 5.49, 8.13], [-1.98, 3.76, 10.35], [-3.95, 5.4, 10.79], [-1.98, 2.62, 10.83], [-1.98, 1.5, 11.31], [-0.0, 5.19, 13.42], [-1.98, 1.3, 13.93], [-3.95, 4.07, 13.93], [-3.95, 2.94, 14.44], [-1.98, 1.07, 16.54], [-3.95, 2.71, 17.05], [-1.98, 5.48, 17.05], [-1.98, 4.35, 17.56], [-0.03, 2.51, 19.7], [-1.97, 4.27, 20.11], [-3.96, 1.47, 20.19], [-3.98, 0.34, 20.68], [-2.03, 4.07, 22.67], [-3.93, 0.16, 23.28], [-1.93, 2.91, 22.99], [-1.84, 1.71, 23.3], [-7.9, 2.3, 7.39], [-9.88, 3.84, 7.79], [-11.85, 1.14, 7.75], [-11.85, 5.49, 8.13], [-9.88, 3.76, 10.35], [-11.86, 5.4, 10.79], [-9.88, 2.62, 10.83], [-9.88, 1.5, 11.31], [-7.9, 5.19, 13.42], [-9.88, 1.3, 13.93], [0.0, 4.07, 13.93], [-11.86, 2.94, 14.44], [-9.88, 1.07, 16.54], [0.0, 2.71, 17.05], [-9.88, 5.48, 17.05], [-9.88, 4.35, 17.56], [-7.88, 2.48, 19.71], [-9.87, 4.12, 20.18], [-11.83, 1.4, 20.23], [-11.76, 0.28, 20.75], [-9.9, 3.75, 22.82], [-11.83, 5.49, 23.34], [-9.9, 2.71, 23.46], [-9.89, 1.62, 24.06], [-7.37, 3.0, 35.81], [-3.26, 4.84, 35.25], [-1.72, 1.15, 35.36], [-0.16, 4.9, 34.94], [-4.9, 3.0, 35.4], [-10.51, 3.01, 35.49], [-9.14, 4.88, 34.9], [-7.73, 1.22, 34.29], [-6.0, 5.02, 34.47], [-1.92, 3.06, 33.77], [-4.09, 1.41, 33.7], [-10.47, 1.33, 33.62], [-8.55, 3.12, 32.89], [-2.99, 5.01, 32.52], [-0.49, 5.01, 32.14], [-6.39, 1.28, 32.17], [-0.39, 2.17, 32.12], [-6.4, 4.18, 32.16], [-9.89, 4.98, 31.96], [-4.27, 3.2, 31.41], [-2.36, 1.26, 30.88], [-8.85, 1.28, 30.8], [-10.75, 3.22, 30.38], [-6.85, 5.06, 29.9], [-5.26, 1.44, 29.9], [-3.92, 5.05, 29.36], [-8.26, 3.12, 29.28], [-2.28, 3.28, 29.42], [-0.72, 5.17, 29.4], [-11.21, 1.5, 28.59], [-9.7, 5.1, 28.64], [-5.75, 3.16, 28.13], [-7.72, 1.19, 27.84], [-2.29, 1.32, 27.9], [-0.39, 3.44, 27.38], [-6.68, 4.92, 26.56], [-4.19, 4.99, 26.53], [-10.42, 1.53, 26.19], [-3.87, 2.52, 26.38], [-10.24, 4.39, 26.28], [-1.77, 5.13, 26.14], [-8.17, 3.13, 25.91], [-5.98, 1.58, 25.68], [-1.46, 1.98, 25.41]], "relaxed_positions_A": [[-3.95, 2.3, 7.39], [-5.93, 3.84, 7.79], [-7.9, 1.14, 7.75], [-7.9, 5.49, 8.13], [-5.93, 3.76, 10.35], [-7.9, 5.4, 10.79], [-5.93, 2.62, 10.83], [-5.93, 1.5, 11.31], [-3.95, 5.19, 13.42], [-5.93, 1.3, 13.93], [-7.9, 4.07, 13.93], [-7.9, 2.94, 14.44], [-5.93, 1.07, 16.54], [-7.9, 2.71, 17.05], [-5.93, 5.48, 17.05], [-5.93, 4.35, 17.56], [-3.94, 2.61, 19.67], [-5.93, 4.23, 20.17], [-7.92, 1.37, 20.24], [-7.99, 0.26, 20.79], [-5.85, 4.07, 22.75], [-7.93, 5.5, 23.42], [-5.95, 2.91, 23.12], [-6.06, 1.72, 23.45], [-11.85, 2.3, 7.39], [-1.97, 3.84, 7.79], [-3.95, 1.14, 7.75], [-3.95, 5.49, 8.13], [-1.98, 3.76, 10.35], [-3.95, 5.4, 10.79], [-1.98, 2.62, 10.83], [-1.98, 1.5, 11.31], [0.0, 5.19, 13.42], [-1.98, 1.3, 13.93], [-3.95, 4.07, 13.93], [-3.95, 2.94, 14.44], [-1.98, 1.07, 16.54], [-3.95, 2.71, 17.05], [-1.98, 5.48, 17.05], [-1.98, 4.35, 17.56], [-0.04, 2.5, 19.68], [-1.97, 4.28, 20.11], [-3.96, 1.48, 20.15], [-3.98, 0.35, 20.64], [-2.04, 4.11, 22.65], [-3.93, 0.23, 23.27], [-1.92, 2.93, 22.95], [-1.79, 1.74, 23.23], [-7.9, 2.3, 7.39], [-9.88, 3.84, 7.79], [-11.85, 1.14, 7.75], [-11.85, 5.49, 8.13], [-9.88, 3.76, 10.35], [-11.86, 5.4, 10.79], [-9.88, 2.62, 10.83], [-9.88, 1.5, 11.31], [-7.9, 5.19, 13.42], [-9.88, 1.3, 13.93], [0.0, 4.07, 13.93], [-11.86, 2.94, 14.44], [-9.88, 1.07, 16.54], [0.0, 2.71, 17.05], [-9.88, 5.48, 17.05], [-9.88, 4.35, 17.56], [-7.86, 2.46, 19.69], [-9.87, 4.09, 20.19], [-11.82, 1.39, 20.2], [-11.74, 0.27, 20.72], [-9.89, 3.74, 22.79], [-11.81, 5.49, 23.34], [-9.89, 2.7, 23.42], [-9.89, 1.62, 24.03], [-7.33, 2.96, 35.79], [-3.22, 4.8, 35.24], [-1.68, 1.11, 35.35], [-0.12, 4.86, 34.93], [-4.85, 2.96, 35.38], [-10.47, 2.97, 35.47], [-9.1, 4.84, 34.88], [-7.69, 1.17, 34.28], [-5.96, 4.98, 34.45], [-1.88, 3.01, 33.76], [-4.05, 1.37, 33.68], [-10.43, 1.29, 33.61], [-8.51, 3.07, 32.88], [-2.95, 4.97, 32.5], [-0.45, 4.97, 32.12], [-6.35, 1.24, 32.15], [-0.35, 2.13, 32.1], [-6.36, 4.13, 32.15], [-9.85, 4.94, 31.95], [-4.22, 3.16, 31.39], [-2.32, 1.21, 30.87], [-8.8, 1.24, 30.79], [-10.73, 3.18, 30.37], [-6.83, 5.05, 29.88], [-5.23, 1.43, 29.9], [-3.9, 5.04, 29.34], [-8.23, 3.08, 29.24], [-2.28, 3.23, 29.42], [-0.71, 5.08, 29.36], [-11.22, 1.46, 28.59], [-9.68, 5.1, 28.67], [-5.79, 3.12, 28.12], [-7.71, 1.11, 27.8], [-2.27, 1.3, 27.87], [-0.42, 3.39, 27.31], [-6.71, 4.84, 26.51], [-4.21, 4.93, 26.51], [-10.48, 1.5, 26.17], [-3.94, 2.46, 26.44], [-10.27, 4.41, 26.3], [-1.81, 5.06, 26.11], [-8.24, 3.09, 25.92], [-6.02, 1.54, 25.62], [-1.55, 1.89, 25.38]], "largest_force_eV_per_A": 0.074}, "notes_on_the_results": {"warnings": ["Alone, the slab of Pd₇Se₄ has rearranged, moving an atom of Pd by 2.4 Å. Its bare levels are that slab's, and the work is measured against it.", "The joined cell is the search's own, and wasn't started again from the lower bare film, so it may not be the lowest. A lower one would have a higher work, and could have another line-up and dipole.", "The comparison with measurements had each search's own bare slabs and joined cell, so it doesn't test a work that is found this way."]}, "run_times": ["structure search with the learned potential PET-MAD and D3 (116 atoms): 297 s on 16 vCPUs (AMD EPYC).", "r²SCAN+rVV10 potentials and edges of a bulk crystal in our DFT code (4 atoms): 8 s on 16 vCPUs (AMD EPYC).", "HSE06 band edges of a bulk crystal in our DFT code (4 atoms): 6 s on 16 vCPUs (AMD EPYC).", "r²SCAN+rVV10 relaxation of a slab in our DFT code, 7 runs (44 to 116 atoms): 52 to 1,028 s each on 16 vCPUs (Intel Xeon).", "r²SCAN+rVV10 single point of a slab in our DFT code, 7 runs (44 to 116 atoms): 71 to 592 s each on 16 vCPUs (Intel Xeon).", "r²SCAN+rVV10 relaxation of the film that starts from the table's slab in our DFT code (44 atoms): 183 s on 16 vCPUs (Intel Xeon).", "r²SCAN+rVV10 single point of the film that starts from the table's slab in our DFT code (44 atoms): 171 s on 16 vCPUs (Intel Xeon).", "HSE06 band edges of SrCN₂, at listed points and over the zone, in our DFT code (4 atoms): 12 s on 16 vCPUs (AMD EPYC)."]}